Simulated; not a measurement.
{"formula": "Ca2Ag2In", "space_group": "C2/c", "property": "orbital make-up of the electronic states", "method": {"name": "r²SCAN, with Löwdin's projections of the states", "program": "our DFT code", "known_error": "In our tests on 61 crystals, our DFT code and VASP agreed within 0.05 eV on a centre and 1 point on a share nine times in ten, but another choice of orbitals often changes a share by 10 to 60% of itself, and typically moves a centre by 0.1 eV, or by 0.3 for an early metal's d and 0.7 for a metal's p."}, "notes": ["Our DFT code projects the states on free atoms' orbitals, made orthogonal by Löwdin's method, and our own script averages over energy, so counts and shares are approximate.", "A shell's centre is the mean energy of the middle 80% of its filled states, over all its element's atoms, and its marks are the means around their 10% and 90% points. Its count includes its share of the bonds, so a formally empty shell has one too.", "Energies are from the Fermi level, and states are counted down to −12 eV, or −17 for In 5s and In 5p. A shell may have gaps between its marks, so its centre is a mean and needn't be a level. Weight in a distant band can pull a mark far out, and the centre too.", "Densities of states are of both spins, and are converged to about 5%, except beside narrow peaks and in dips. Those at the Fermi level are averaged over about 0.1 eV, so beside a steep edge they take in its tail.", "The rest of the states lies in shells that aren't named, such as most elements' outer s, or in no orbital, as between the atoms. Most metals' empty p shells aren't projected on, so their neighbours' counts and shares take in part of that weight.", "The empty d shell of Ca is projected on for the shares, and not for the counts.", "The d shell of Ca is wide enough to take in part of the neighbours' states, so its weight at the Fermi level can be too high.", "These states are calculated without spin–orbit coupling, which would split In 5p."], "caution": "The crystal's structure or ground state is in some doubt; see the notes after the results.", "structure": {"cell": {"a": 10.307, "b": 5.882, "c": 8.551, "beta": 104.92}, "sites": [["Ca", "8f", 0.1509, 0.1458, 0.1493], ["Ag", "8f", 0.1322, 0.3648, 0.4948], ["In", "4e", 0, 0.6801, 0.25]], "relaxed_in": "r²SCAN", "starting_structure": "a guess, made by putting other elements into another crystal's structure, and relaxing or resizing it with learned potentials"}, "values": {"filled_shells": {"Ag 4d": {"electrons_per_atom": 9.9, "centre_eV": -5.06, "lower_mark_eV": -5.7, "upper_mark_eV": -4.4}, "In 5s": {"electrons_per_atom": 1.6, "centre_eV": -5.47, "lower_mark_eV": -7.0, "upper_mark_eV": -2.0}, "In 5p": {"electrons_per_atom": 3.4, "centre_eV": -1.65, "lower_mark_eV": -4.7, "upper_mark_eV": -0.2}}, "states_at_the_fermi_level_per_eV_per_atom": 0.52, "mean_states_per_eV_per_atom_in_ranges_from_the_fermi_level": {"−1.5 to 0 eV": 0.47, "−0.3 to 0 eV": 0.6, "0 to 0.3 eV": 0.39, "0 to 1.5 eV": 0.51}, "shares_at_the_fermi_level_percent": {"In 5p": 41, "Ca 3d": 34, "Ag 4d": 4, "In 5s": 1, "the rest": 20}, "states_at_the_fermi_level_per_eV_per_atom_of_its_element": {"Ca 3d": 0.44, "Ag 4d": 0.055, "In 5s": 0.021, "In 5p": 1.06}}, "ground_state": {"method": "r²SCAN", "program": "our DFT code", "energy_above_hull_meV_per_atom": 0, "magnetic_order": "none"}, "notes_on_the_results": {"notes": ["Within 1.5 eV of the Fermi level the density of states, per eV and atom and averaged over about 0.1 eV, is highest (0.88) at the upper end of that range. Within 1.5 eV of the Fermi level it is lowest (0.30) at +0.35 eV.", "The remaining notes are on the crystal's structure and ground state.", "Learned potentials relaxed some other structures of this formula and put them higher, and DFT didn't calculate them, so one may still be lower."]}, "run_times": {"this_property": ["Our DFT code, r²SCAN single point with density of states, 2 runs (10 atoms, 245 k-points, 1,352-point k-mesh for the density of states): 51 to 52 s each on 16 vCPUs (AMD EPYC).", "Of these, the runs added for the analysis of the shells (methods run: r²SCAN) used 14 vCPU-minutes.", "Of these, the runs added for the analysis of the Fermi level (methods run: r²SCAN) used 14 vCPU-minutes.", "A calculation may also rest on runs that weren't added for it."]}}